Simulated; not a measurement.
{"formula": "Y3Ga5ZrO14", "space_group": "P321", "property": "infrared spectrum", "method": {"name": "r²SCAN, from the harmonic vibrations at Γ and the Born charges", "program": "dft", "known_error": "In our tests of r²SCAN on 200 measured infrared and Raman lines of 41 crystals, half of the frequencies were within 1.6% and nine in ten within 7%, soft ones worst, but no intensity was compared with a measurement."}, "notes": ["By symmetry, the optical modes are 10A1, seen in Raman spectra alone; 12A2, seen in infrared spectra alone; and 22E, seen in both Raman and infrared spectra.", "Only a few kinds of bond are examined in naming a mode's motion, so it may also stretch others.", "The lines are at their harmonic, transverse frequencies, and a negative one is imaginary. Stability away from Γ wasn't calculated. Intensities are areas, averaged over directions and for a mole of the formula as it's written. A relative one has the largest as 100, and is null where symmetry forbids the line. Brackets give the direction of the field that is absorbed. Only the main shares of the kinetic energy are given.", "The remaining notes are on the crystal's structure and ground state.", "The gap in r²SCAN is typically 20 to 30% too narrow, by our tests."], "caution": "Some of these results are doubtful; see the notes after them.", "values": {"infrared_active_lines": 34, "strongest_line_cm-1": null, "as_calculated_for_the_unstable_structure": {"strongest_line_cm-1": 540, "its_intensity_km_per_mol": 2936, "total_intensity_km_per_mol": 16991, "highest_polar_longitudinal_frequency_cm-1": 751, "lines": [{"frequency_cm-1": -46, "symmetry": "A2 (∥ c)", "relative_intensity": 8, "raman_active": false, "kinetic_energy": "O 65%, Y 32%"}, {"frequency_cm-1": 66, "symmetry": "E (⊥ c)", "relative_intensity": 25, "raman_active": true, "kinetic_energy": "Y 77%, O 16%"}, {"frequency_cm-1": 85, "symmetry": "E (⊥ c)", "relative_intensity": 1, "raman_active": true, "kinetic_energy": "Ga 63%, O 20%"}, {"frequency_cm-1": 114, "symmetry": "A2 (∥ c)", "relative_intensity": 2, "raman_active": false, "kinetic_energy": "Ga 38%, O 31%, Zr 22%"}, {"frequency_cm-1": 118, "symmetry": "E (⊥ c)", "relative_intensity": 14, "raman_active": true, "kinetic_energy": "O 37%, Ga 30%, Y 24%"}, {"frequency_cm-1": 128, "symmetry": "E (⊥ c)", "relative_intensity": 0, "raman_active": true, "kinetic_energy": "Ga 39%, Y 35%, O 26%"}, {"frequency_cm-1": 152, "symmetry": "A2 (∥ c)", "relative_intensity": 0, "raman_active": false, "kinetic_energy": "Y 46%, Ga 37%"}, {"frequency_cm-1": 154, "symmetry": "A1", "relative_intensity": null, "raman_active": true, "kinetic_energy": "Y 60%, Ga 30%"}, {"frequency_cm-1": 167, "symmetry": "A2 (∥ c)", "relative_intensity": 21, "raman_active": false, "kinetic_energy": "O 51%, Ga 33%"}, {"frequency_cm-1": 175, "symmetry": "E (⊥ c)", "relative_intensity": 9, "raman_active": true, "kinetic_energy": "O 46%, Ga 32%"}, {"frequency_cm-1": 178, "symmetry": "A1", "relative_intensity": null, "raman_active": true, "kinetic_energy": "Ga 68%, O 29%"}, {"frequency_cm-1": 195, "symmetry": "E (⊥ c)", "relative_intensity": 4, "raman_active": true, "kinetic_energy": "O 53%, Y 22%, Ga 20%"}, {"frequency_cm-1": 219, "symmetry": "E (⊥ c)", "relative_intensity": 14, "raman_active": true, "kinetic_energy": "Y 34%, Ga 30%, O 28%"}, {"frequency_cm-1": 222, "symmetry": "A2 (∥ c)", "relative_intensity": 0, "raman_active": false, "kinetic_energy": "Ga 38%, O 29%, Y 27%"}, {"frequency_cm-1": 226, "symmetry": "A1", "relative_intensity": null, "raman_active": true, "kinetic_energy": "Ga 38%, O 33%, Y 29%"}, {"frequency_cm-1": 237, "symmetry": "E (⊥ c)", "relative_intensity": 5, "raman_active": true, "kinetic_energy": "O 51%, Ga 22%, Y 22%"}, {"frequency_cm-1": 244, "symmetry": "E (⊥ c)", "relative_intensity": 63, "raman_active": true, "kinetic_energy": "Ga 46%, O 46%"}, {"frequency_cm-1": 269, "symmetry": "E (⊥ c)", "relative_intensity": 0, "raman_active": true, "kinetic_energy": "Ga 55%, O 26%"}, {"frequency_cm-1": 279, "symmetry": "A1", "relative_intensity": null, "raman_active": true, "kinetic_energy": "O 84%"}, {"frequency_cm-1": 289, "symmetry": "A2 (∥ c)", "relative_intensity": 2, "raman_active": false, "kinetic_energy": "Ga 39%, O 23%, Zr 21%"}, {"frequency_cm-1": 293, "symmetry": "E (⊥ c)", "relative_intensity": 3, "raman_active": true, "kinetic_energy": "O 62%, Ga 28%"}, {"frequency_cm-1": 328, "symmetry": "E (⊥ c)", "relative_intensity": 4, "raman_active": true, "kinetic_energy": "O 73%"}, {"frequency_cm-1": 343, "symmetry": "E (⊥ c)", "relative_intensity": 0, "raman_active": true, "kinetic_energy": "O 88%"}, {"frequency_cm-1": 352, "symmetry": "E (⊥ c)", "relative_intensity": 53, "raman_active": true, "kinetic_energy": "O 84%"}, {"frequency_cm-1": 352, "symmetry": "A2 (∥ c)", "relative_intensity": 17, "raman_active": false, "kinetic_energy": "O 34%, Y 26%, Ga 22%"}, {"frequency_cm-1": 373, "symmetry": "A1", "relative_intensity": null, "raman_active": true, "kinetic_energy": "O 77%, Ga 20%"}, {"frequency_cm-1": 444, "symmetry": "E (⊥ c)", "relative_intensity": 15, "raman_active": true, "kinetic_energy": "O 95%"}, {"frequency_cm-1": 476, "symmetry": "A2 (∥ c)", "relative_intensity": 30, "raman_active": false, "kinetic_energy": "O 91%"}, {"frequency_cm-1": 504, "symmetry": "E (⊥ c)", "relative_intensity": 27, "raman_active": true, "kinetic_energy": "O 83%"}, {"frequency_cm-1": 538, "symmetry": "E (⊥ c)", "relative_intensity": 57, "raman_active": true, "kinetic_energy": "O 87%", "motion": "stretches Ga–O"}, {"frequency_cm-1": 540, "symmetry": "A2 (∥ c)", "relative_intensity": 100, "raman_active": false, "kinetic_energy": "O 74%, Ga 25%", "motion": "stretches Ga–O"}, {"frequency_cm-1": 552, "symmetry": "A1", "relative_intensity": null, "raman_active": true, "kinetic_energy": "O 84%, Ga 15%", "motion": "stretches Ga–O"}, {"frequency_cm-1": 570, "symmetry": "E (⊥ c)", "relative_intensity": 31, "raman_active": true, "kinetic_energy": "O 89%", "motion": "stretches Ga–O"}, {"frequency_cm-1": 584, "symmetry": "A2 (∥ c)", "relative_intensity": 15, "raman_active": false, "kinetic_energy": "O 88%", "motion": "stretches Ga–O"}, {"frequency_cm-1": 585, "symmetry": "E (⊥ c)", "relative_intensity": 9, "raman_active": true, "kinetic_energy": "O 91%", "motion": "stretches Ga–O"}, {"frequency_cm-1": 599, "symmetry": "A1", "relative_intensity": null, "raman_active": true, "kinetic_energy": "O 97%"}, {"frequency_cm-1": 634, "symmetry": "E (⊥ c)", "relative_intensity": 22, "raman_active": true, "kinetic_energy": "O 91%", "motion": "stretches Ga–O"}, {"frequency_cm-1": 662, "symmetry": "A2 (∥ c)", "relative_intensity": 14, "raman_active": false, "kinetic_energy": "O 92%", "motion": "stretches Ga–O"}, {"frequency_cm-1": 663, "symmetry": "A1", "relative_intensity": null, "raman_active": true, "kinetic_energy": "O 94%", "motion": "stretches Ga–O"}, {"frequency_cm-1": 672, "symmetry": "E (⊥ c)", "relative_intensity": 2, "raman_active": true, "kinetic_energy": "O 90%", "motion": "stretches Ga–O"}, {"frequency_cm-1": 695, "symmetry": "A1", "relative_intensity": null, "raman_active": true, "kinetic_energy": "O 98%", "motion": "stretches Ga–O"}, {"frequency_cm-1": 712, "symmetry": "E (⊥ c)", "relative_intensity": 6, "raman_active": true, "kinetic_energy": "O 94%", "motion": "stretches Ga–O"}, {"frequency_cm-1": 735, "symmetry": "A2 (∥ c)", "relative_intensity": 0, "raman_active": false, "kinetic_energy": "O 92%", "motion": "stretches Ga–O"}, {"frequency_cm-1": 753, "symmetry": "A1", "relative_intensity": null, "raman_active": true, "kinetic_energy": "O 94%", "motion": "stretches Ga–O"}]}}, "structure": {"cell": {"a": 8.015, "c": 5.097}, "sites": [["Y", "3e", 0.4256, 0, 0], ["Ga", "2d", "1/3", "2/3", 0.4641], ["Ga", "3f", 0.7533, 0, 0.5], ["Zr", "1a", 0, 0, 0], ["O", "2d", "1/3", "2/3", 0.8182], ["O", "6g", 0.072, 0.2333, 0.7507], ["O", "6g", 0.1338, 0.6718, 0.2873]], "relaxed_in": "r²SCAN", "starting_structure": "a guess, made by putting other elements into another crystal's structure, and relaxing or resizing it with learned potentials"}, "ground_state": {"method": "r²SCAN", "program": "dft", "energy_above_hull_meV_per_atom": 80, "magnetic_order": "none"}, "notes_on_the_results": {"notes": ["No line or strength counts as a value, since the structure is unstable.", "The Born charges, as means over directions and each element's atoms, are 3.84 for Y, 2.92 for Ga, 4.75 for Zr and −2.21 for O. A line's dipole needn't follow from the mean Born charges, since their principal values run from −2.88 to −1.59 for O.", "An imaginary frequency means that in r²SCAN the crystal would distort along that vibration. Moving the atoms along the vibration at 46i cm⁻¹ would lower the space group to P3."]}, "run_times": {"this_property": ["r²SCAN DFPT Γ-point phonons, permittivity and Born charges with their ground state (23 atoms, 36 k-points, further k-points of its own for the field's response): 93 s on 16 vCPUs (Intel Xeon)."]}}